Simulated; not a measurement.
{"material": "I4/m Hf₅Te₄(110) on Fm-3m MgSe(100)", "family": "metals on semiconductors and insulators", "design": {"substrate": "MgSe", "film": "Hf5Te4", "fit": 1}, "method": "One abrupt interface between two stoichiometric slabs in vacuum, at 0 K, with the film strained to the substrate. Indices are on the axes of each space group's standard setting. Each crystal was relaxed beforehand in r²SCAN+rVV10 in VASP. The learned potential PET-MAD ranked its faces and endings, and with D3 chose the arrangement, and but for magnetic metals and some other magnets set the film's thinning and inner displacements and each slab's far face, which DFT holds as they are. r²SCAN+rVV10 in our DFT code (PAW, 480 eV, dipole correction) relaxed up to 6 Å on each side of the interface, and the same atoms of each slab alone, for up to three pairs of endings. The values are those of the pair with the highest work of separation less the cost of its two cuts, which is the potential's less what the bare slabs gain in DFT. Band edges are those of the unstrained bulk crystals in HSE06, plus any spin–orbit shift from r²SCAN in VASP, lined up by the atoms' potentials in each slab's middle, and followed to the interface along any field there.", "check_against_measurements": {"summary": "The barriers were compared with published measurements on 249 pairs, whatever face was measured and with a pair's two barriers related by its measured gap, and were 0.45 eV off for electrons and 0.53 for holes (root mean square), with the largest misses on wide gaps. Their differences between two substrates under one metal beat predicting none, though for electrons only narrowly without the gaps of over 5 eV, but those between two metals on one substrate didn't: they were 0.44 eV off against 0.38, though 70% of those measured at 0.2 eV or more had the right sign. The works were compared with those of 62 pairs, mostly from liquid drops on ceramics or glass and then raised by 28% (the median by which the solid metals' calculated surface energies exceed their liquids' measured surface tensions), and were 0.76 J/m² too high on average, most of all on nitrides, SiC and diamond, and their differences were worse than predicting none (1.04 against 0.54 J/m²). The dipole is unchecked. Where two metals' barriers were calculated to differ by 0.65 eV or more, the measured difference was typically a third of that, so a ranking of metals is the calculation's, and may not hold in real contacts. The 25 electron barriers that were calculated at 0.6 eV or less, with 1.5 eV or more for holes, were 0.5 eV too low on average. About a fifth of the library was added after this comparison: most of its magnets, ordered alloys and semimetals, every crystal of over 24 atoms, and those with Pr, Nd or a noble gas. Eleven electron barriers with those metals, seven of them Cr's, were then 0.77 eV off, or 0.43 without Cr on BN, which was 2.2 eV too low. Three more were stopped unfinished.", "properties": {"electron barrier": {"bar": "missed, with an error in a change of substrate of 0.63 eV, against a bar of 0.40 and 1.31 for predicting no change", "least_change_taken_as_resolved": "0.65 eV"}, "hole barrier": {"bar": "missed, with an error in a change of substrate of 0.80 eV, against a bar of 0.40 and 1.71 for predicting no change", "least_change_taken_as_resolved": "0.8 eV"}}, "failed": {"a barrier's change between two metals on one substrate": "an error of 0.44 eV, against a bar of 0.40 and 0.38 for predicting no change", "work of separation": "an error in a change of 1.04 J/m², against a bar of 0.45 and 0.54 for predicting no change"}}, "known_limit": "Against measurements of liquid metals on crystals with a gap, this method's works of separation did worse than predicting no change. They are those of ideal, clean faces, and can be many times the measured ones, above all on diamond, SiC and nitrides. Our DFT code often warns that a k-mesh, which is shifted off Γ, lacks the crystal's symmetry. For 107 bulk crystals with that warning, the HSE06 gaps were within 0.1 eV of VASP's. Its effect on the slabs is untested.", "warnings": ["Nothing tests how far the two crystals would react in time, or whether this interface could be grown. Other faces, endings or oxygen contents can give very different values."], "substrate": {"formula": "MgSe", "space_group": "Fm-3m", "lattice_lengths_A": [5.451, 5.451, 5.451], "face": "(100)", "cells_in_the_ending": 1, "outer_planes_before_relaxing": "MgSe, MgSe at 2.7 Å", "on_the_relaxed_bare_face": "each element's outermost atom lies at a depth of 0.0 Å for Se and 0.2 Å for Mg", "hse06_gap_eV": 2.54, "r2scan_rvv10_gap_without_spin_orbit_coupling_eV": 2.47, "spin_orbit_coupling_included": true, "bare_ionisation_energy_eV": 5.51, "bare_electron_affinity_eV": 2.97}, "film": {"formula": "Hf5Te4", "space_group": "I4/m", "lattice_lengths_A": [10.664, 10.664, 3.773], "face": "(110)", "cells_in_the_ending": 1, "outer_planes_before_relaxing": "HfTe, Te at 0.8 Å, Hf at 2.1 Å, Hf at 2.5 Å", "on_the_relaxed_bare_face": "each element's outermost atom lies at a depth of 0.0 Å for Te and 0.5 Å for Hf", "note": "The lattice lengths are the unstrained crystal's, and the bare levels the strained film's.", "bare_work_function_eV": 3.57}, "fit": "2 cells of Hf₅Te₄(110) on 4 of MgSe(100), with [001] along [011], in 59.4 Å² and 92 atoms; the film is strained by +2.2% and +2.1% in the plane and −1.4% along its normal", "values": {"electron_barrier_eV": 0.07, "hole_barrier_eV": 2.46, "work_of_separation_J_per_m2": 0.64, "shortest_distance_across_A": 2.91, "interface_dipole_eV": 0.53}, "standard_errors": {}, "definitions": {"electron_barrier_eV": "The substrate's conduction edge less the Fermi level.", "hole_barrier_eV": "The Fermi level less the substrate's valence edge.", "work_of_separation_J_per_m2": "The energy to part the interface into two relaxed slabs, with the film still strained.", "shortest_distance_across_A": "The shortest distance between an atom of the substrate and one of the film.", "interface_dipole_eV": "How far joining raises the film's levels against the substrate's, from where a common vacuum level puts them."}, "search": ["the learned potential PET-MAD, with D3's dispersion, relaxed 32 placings, and has a work of separation of 0.83 J/m² for this one", "MgSe ends, before relaxing and in one cell of its face, in MgSe, MgSe at 2.7 Å", "Hf₅Te₄ ends, before relaxing and in one cell of its face, in HfTe, Te at 0.8 Å, Hf at 2.1 Å, Hf at 2.5 Å"], "other_endings": [], "bonding": "shortest distance across 2.91 Å (Hf–Se, the film's atom first); contacts within 1.17 times their covalent radii and 0.7 Å of both atoms' shortest: Hf–Se 3.4 per nm² at 2.91 Å, Te–Mg 3.4 per nm² at 3.01 Å", "structure": {"cell_A": [[3.854, 0.0, 0.0], [0.0, 15.418, 0.0], [0.0, 0.0, 44.8]], "symbols": "Mg Se Mg Se Mg Se Mg Se Mg Se Mg Se Mg Se Mg Se Mg Se Mg Se Mg Se Mg Se Mg Se Mg Se Mg Se Mg Se Mg Se Mg Se Mg Se Mg Se Mg Se Mg Se Mg Se Mg Se Mg Se Mg Se Mg Se Mg Se Te Hf Te Hf Hf Hf Te Hf Te Te Hf Te Hf Hf Hf Te Hf Te Te Hf Te Hf Hf Hf Te Hf Te Te Hf Te Hf Hf Hf Te Hf Te", "substrate_atoms": 56, "positions_from_the_learned_potential_A": [[0.01, 3.85, 6.74], [1.93, 1.92, 6.52], [1.93, 1.93, 9.26], [3.85, 3.85, 9.37], [0.0, 3.85, 12.06], [1.93, 1.93, 12.06], [1.93, 1.93, 14.78], [0.0, 3.85, 14.78], [0.0, 3.85, 17.51], [1.93, 1.93, 17.51], [1.91, 1.93, 20.23], [3.8, 3.9, 20.29], [0.03, 0.1, 22.86], [1.87, 1.92, 22.94], [0.01, 7.71, 6.74], [1.93, 5.77, 6.52], [1.93, 5.78, 9.26], [3.85, 7.71, 9.37], [0.0, 7.71, 12.06], [1.93, 5.78, 12.06], [1.93, 5.78, 14.78], [0.0, 7.71, 14.78], [0.0, 7.71, 17.51], [1.93, 5.78, 17.51], [1.87, 5.79, 20.13], [3.82, 7.67, 20.25], [3.77, 3.8, 22.91], [1.6, 5.83, 23.31], [0.01, 11.56, 6.74], [1.93, 9.63, 6.52], [1.93, 9.64, 9.26], [3.85, 11.56, 9.37], [0.0, 11.56, 12.06], [1.93, 9.64, 12.06], [1.93, 9.64, 14.78], [0.0, 11.56, 14.78], [0.0, 11.56, 17.51], [1.93, 9.64, 17.51], [1.95, 9.64, 20.23], [0.06, 11.61, 20.28], [3.81, 7.8, 22.86], [1.98, 9.62, 22.95], [0.01, 15.41, 6.74], [1.93, 13.48, 6.52], [1.93, 13.49, 9.26], [3.85, 15.42, 9.37], [0.0, 15.42, 12.06], [1.93, 13.49, 12.06], [1.93, 13.49, 14.78], [0.0, 15.42, 14.78], [0.0, 15.42, 17.51], [1.93, 13.49, 17.51], [1.98, 13.49, 20.13], [0.03, 15.37, 20.25], [0.09, 11.51, 22.91], [2.26, 13.54, 23.31], [0.98, 6.91, 38.28], [0.98, 12.49, 37.81], [2.9, 10.33, 37.53], [2.91, 7.72, 36.23], [2.9, 12.95, 35.68], [0.98, 10.47, 35.31], [0.98, 7.83, 34.03], [2.9, 5.69, 33.38], [2.91, 11.19, 33.23], [2.91, 7.06, 30.82], [2.91, 12.55, 30.67], [0.95, 10.4, 30.05], [1.02, 7.75, 28.73], [0.92, 12.99, 28.35], [2.85, 10.47, 27.89], [2.98, 7.86, 26.51], [1.09, 5.71, 26.08], [0.87, 11.25, 25.89], [2.91, 14.62, 38.28], [2.9, 4.78, 37.81], [0.98, 2.62, 37.53], [0.98, 0.01, 36.23], [0.97, 5.24, 35.68], [2.91, 2.76, 35.31], [2.91, 0.12, 34.03], [0.98, 13.4, 33.38], [0.98, 3.48, 33.23], [0.98, 14.77, 30.82], [0.98, 4.84, 30.67], [2.94, 2.7, 30.04], [2.87, 0.04, 28.73], [2.96, 5.28, 28.35], [1.04, 2.76, 27.89], [0.9, 0.14, 26.51], [2.79, 13.42, 26.07], [3.01, 3.54, 25.89]], "relaxed_positions_A": [[0.01, 3.85, 6.74], [1.93, 1.92, 6.52], [1.93, 1.93, 9.26], [3.85, 3.85, 9.37], [0.0, 3.85, 12.06], [1.93, 1.93, 12.06], [1.93, 1.93, 14.78], [0.0, 3.85, 14.78], [0.0, 3.85, 17.51], [1.93, 1.93, 17.51], [1.92, 1.92, 20.26], [3.8, 3.89, 20.26], [0.06, 0.05, 22.9], [1.9, 1.9, 22.91], [0.01, 7.71, 6.74], [1.93, 5.77, 6.52], [1.93, 5.78, 9.26], [3.85, 7.71, 9.37], [0.0, 7.71, 12.06], [1.93, 5.78, 12.06], [1.93, 5.78, 14.78], [0.0, 7.71, 14.78], [0.0, 7.71, 17.51], [1.93, 5.78, 17.51], [1.87, 5.78, 20.24], [3.82, 7.67, 20.22], [3.79, 3.79, 22.95], [1.68, 5.82, 23.2], [0.01, 11.56, 6.74], [1.93, 9.63, 6.52], [1.93, 9.64, 9.26], [3.85, 11.56, 9.37], [0.0, 11.56, 12.06], [1.93, 9.64, 12.06], [1.93, 9.64, 14.78], [0.0, 11.56, 14.78], [0.0, 11.56, 17.51], [1.93, 9.64, 17.51], [1.94, 9.63, 20.26], [0.06, 11.6, 20.26], [3.8, 7.76, 22.9], [1.96, 9.6, 22.91], [0.01, 15.41, 6.74], [1.93, 13.48, 6.52], [1.93, 13.49, 9.26], [3.85, 15.42, 9.37], [0.0, 15.42, 12.06], [1.93, 13.49, 12.06], [1.93, 13.49, 14.78], [0.0, 15.42, 14.78], [0.0, 15.42, 17.51], [1.93, 13.49, 17.51], [1.99, 13.49, 20.24], [0.04, 15.38, 20.22], [0.07, 11.5, 22.95], [2.18, 13.53, 23.2], [0.97, 6.94, 38.21], [0.97, 12.52, 37.74], [2.9, 10.36, 37.46], [2.9, 7.75, 36.16], [2.89, 12.98, 35.62], [0.97, 10.5, 35.25], [0.97, 7.85, 33.97], [2.9, 5.72, 33.32], [2.9, 11.21, 33.17], [2.9, 7.08, 30.75], [2.9, 12.57, 30.61], [0.94, 10.43, 29.97], [1.0, 7.8, 28.66], [0.92, 13.02, 28.28], [2.85, 10.42, 27.83], [2.97, 7.87, 26.46], [1.08, 5.75, 26.05], [0.87, 11.25, 25.84], [2.9, 14.65, 38.21], [2.9, 4.81, 37.74], [0.97, 2.65, 37.46], [0.97, 0.04, 36.16], [0.97, 5.27, 35.62], [2.9, 2.79, 35.25], [2.9, 0.14, 33.97], [0.97, 13.43, 33.32], [0.97, 3.5, 33.17], [0.97, 14.79, 30.75], [0.97, 4.86, 30.61], [2.93, 2.72, 29.97], [2.87, 0.09, 28.66], [2.95, 5.31, 28.28], [1.03, 2.72, 27.83], [0.9, 0.16, 26.46], [2.8, 13.46, 26.05], [3.0, 3.54, 25.84]], "largest_force_eV_per_A": 0.061}, "run_times": ["structure search with the learned potential PET-MAD and D3 (92 atoms): 88 s on 16 vCPUs (AMD EPYC).", "r²SCAN+rVV10 potentials and edges of a bulk crystal in our DFT code (2 atoms): 5 s on 16 vCPUs (AMD EPYC).", "HSE06 band edges of a bulk crystal in our DFT code (2 atoms): 6 s on 16 vCPUs (AMD EPYC).", "r²SCAN+rVV10 relaxation of a slab in our DFT code, 3 runs (36 to 92 atoms): 50 to 278 s each on 16 vCPUs (AMD EPYC, Intel Xeon).", "r²SCAN+rVV10 single point of a slab in our DFT code, 3 runs (36 to 92 atoms): 61 to 197 s each on 16 vCPUs (AMD EPYC, Intel Xeon)."]}